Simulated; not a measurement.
{"material": "P4mm PbTiO₃(100) on Cm ScAl₃N₄(010) [wurtzite (11-20)]", "family": "junctions of semiconductors and insulators", "design": {"substrate": "ScAl3N4", "film": "PbTiO3", "fit": 1}, "method": "One abrupt interface between two stoichiometric slabs in vacuum, at 0 K, with the film strained to the substrate. Indices are on the axes of each space group's standard setting. Each crystal was relaxed beforehand in r²SCAN+rVV10 in VASP. The learned potential PET-MAD ranked its faces and endings, and with D3 chose the arrangement, and but for magnetic metals and some other magnets set the film's thinning and inner displacements and each slab's far face, which DFT holds as they are. r²SCAN+rVV10 in our DFT code (PAW, 480 eV, dipole correction) relaxed up to 6 Å on each side of the interface, and the same atoms of each slab alone, for up to three pairs of endings. The values are those of the pair with the highest work of separation less the cost of its two cuts, which is the potential's less what the bare slabs gain in DFT. Band edges are those of the unstrained bulk crystals in HSE06, plus any spin–orbit shift from r²SCAN in VASP, lined up by the atoms' potentials in each slab's middle, and followed to the interface along any field there.", "check_against_measurements": {"summary": "The valence offsets were compared with published measurements on 103 pairs, whatever face was measured, and the conduction offsets on 40, many of them derived from measured gaps. They were 0.91 and 0.93 eV off (root mean square). Half of the valence offsets were within 0.38 eV, but 19 missed by over 1 eV, and the worst by 3.9 eV. Sorted afterwards, those with a face that is said to be made neutral by a partly filled plane, or with a warning of a field, did no better than predicting no change, and those with a gap of over 6 eV were about 1.2 eV off. The work and the dipole are unchecked. About a fifth of the library was added after this comparison: most of its magnets, ordered alloys and semimetals, every crystal of over 24 atoms, and those with Pr, Nd or a noble gas.", "properties": {"valence offset": {"bar": "missed, with a mean error in a change of 0.92 eV, against a bar of 0.35 and 1.76 for predicting no change", "least_change_taken_as_resolved": "0.95 eV"}, "conduction offset": {"bar": "missed, with a mean error in a change of 0.70 eV, against a bar of 0.35 and 1.42 for predicting no change", "least_change_taken_as_resolved": "0.95 eV"}}}, "known_limit": "Our DFT code often warns that a k-mesh, which is shifted off Γ, lacks the crystal's symmetry. For 107 bulk crystals with that warning, the HSE06 gaps were within 0.1 eV of VASP's. Its effect on the slabs is untested.", "warnings": ["ScAl₃N₄ is a small ordered cell, which stands for a crystal whose mixed atoms are usually disordered. Its gap and band edges may differ from a random one's by a few tenths of an eV.", "Nothing tests how far the two crystals would react in time, or whether this interface could be grown. Other faces, endings or oxygen contents can give very different values."], "substrate": {"formula": "ScAl3N4", "space_group": "Cm", "lattice_lengths_A": [11.554, 3.202, 5.592], "face": "(010)", "cells_in_the_ending": 1, "outer_planes_before_relaxing": "ScAl₃N₄, ScAl₃N₄ at 1.6 Å", "on_the_relaxed_bare_face": "each element's outermost atom lies at a depth of 0.0 Å for Sc, 0.1 Å for N and 0.4 Å for Al", "hse06_gap_eV": 5.04, "r2scan_rvv10_gap_without_spin_orbit_coupling_eV": 4.23, "spin_orbit_coupling_included": false, "bare_ionisation_energy_eV": 6.02, "bare_electron_affinity_eV": 0.98}, "film": {"formula": "PbTiO3", "space_group": "P4mm", "lattice_lengths_A": [3.895, 3.895, 4.133], "face": "(100)", "cells_in_the_ending": 1, "outer_planes_before_relaxing": "TiO₂, PbO at 1.9 Å", "on_the_relaxed_bare_face": "each element's outermost atom lies at a depth of 0.0 Å for O, 0.3 Å for Ti and 2.0 Å for Pb", "note": "The lattice lengths are the unstrained crystal's, and the bare levels the strained film's.", "hse06_gap_eV": 2.86, "r2scan_rvv10_gap_without_spin_orbit_coupling_eV": 2.0, "spin_orbit_coupling_included": true, "bare_ionisation_energy_eV": 6.23, "bare_electron_affinity_eV": 3.38}, "fit": "7 cells of PbTiO₃(100) on 2 of ScAl₃N₄(010), with [011] along [001], in 113.1 Å² and 367 atoms; the film is strained by +4.7% and −4.2% in the plane and +0.6% along its normal", "values": {"valence_offset_eV": 0.39, "conduction_offset_eV": -1.8, "work_of_separation_J_per_m2": 2.44, "shortest_distance_across_A": 1.86, "interface_dipole_eV": 0.6, "alignment": "straddling (type I), with the lower conduction edge in PbTiO₃ and the higher valence edge in PbTiO₃"}, "standard_errors": {}, "definitions": {"valence_offset_eV": "The film's valence edge less the substrate's.", "conduction_offset_eV": "The film's conduction edge less the substrate's.", "work_of_separation_J_per_m2": "The energy to part the interface into two relaxed slabs, with the film still strained.", "shortest_distance_across_A": "The shortest distance between an atom of the substrate and one of the film.", "interface_dipole_eV": "How far joining raises the film's levels against the substrate's, from where a common vacuum level puts them."}, "search": ["the learned potential PET-MAD, with D3's dispersion, relaxed 64 placings of 2 pairs of endings, and has a work of separation of 2.52 J/m² for this one", "ScAl₃N₄ ends, before relaxing and in one cell of its face, in ScAl₃N₄, ScAl₃N₄ at 1.6 Å", "PbTiO₃ ends, before relaxing and in one cell of its face, in TiO₂, PbO at 1.9 Å", "ScAl₃N₄'s indices are on its ordered cell's axes, and its (010) is the (11-20) face of its parent wurtzite"], "other_endings": ["in the same DFT with PbTiO₃ ending in PbO, TiO₂ at 1.9 Å, which ranks 1.14 J/m² behind: valence offset −0.05 eV, conduction offset −2.23 eV, dipole −0.95 eV and work of separation 1.31 J/m², with a bare ionisation energy of 5.13 eV for PbTiO₃ and O–Al nearest across (its joined cell's furthest atom, of O, moved 1.01 Å)"], "bonding": "shortest distance across 1.86 Å (O–Al, the film's atom first); contacts within 1.17 times their covalent radii and 0.7 Å of both atoms' shortest: O–Al 5.3 per nm² at 1.86–1.92 Å, Ti–N 6.2 per nm² at 1.93–2.08 Å, O–Sc 5.3 per nm² at 2.06–2.44 Å", "structure": {"cell_A": [[5.592, 0.0, 0.0], [0.001, 20.222, 0.0], [0.0, 0.0, 50.4]], "symbols": "Sc Al Al Al N N N N Sc Al Al Al N N N N Sc Al Al Al N N N N Sc Al Al Al N N N N Sc Al Al Al N N N N Sc Al Al Al N N N N Sc Al Al Al N N N N Sc Al Al Al N N N N Sc Al Al Al N N N N Sc Al Al Al N N N N Sc Al Al Al N N N N Sc Al Al Al N N N N Sc Al Al Al N N N N Sc Al Al Al N N N N Sc Al Al Al N N N N Sc Al Al Al N N N N Sc Al Al Al N N N N Sc Al Al Al N N N N Sc Al Al Al N N N N Sc Al Al Al N N N N Sc Al Al Al N N N N Sc Al Al Al N N N N Sc Al Al Al N N N N Sc Al Al Al N N N N Pb O Ti O O Pb O Ti O O Pb O Ti O O Pb O Ti O O Pb O Ti O O Pb O Ti O O Pb O Ti O O Pb O Ti O O Pb O Ti O O Pb O Ti O O Pb O Ti O O Pb O Ti O O Pb O Ti O O Pb O Ti O O Pb O Ti O O Pb O Ti O O Pb O Ti O O Pb O Ti O O Pb O Ti O O Pb O Ti O O Pb O Ti O O Pb O Ti O O Pb O Ti O O Pb O Ti O O Pb O Ti O O Pb O Ti O O Pb O Ti O O Pb O Ti O O Pb O Ti O O Pb O Ti O O Pb O Ti O O Pb O Ti O O Pb O Ti O O Pb O Ti O O Pb O Ti O O", "substrate_atoms": 192, "positions_from_the_learned_potential_A": [[2.72, 4.99, 6.59], [4.48, 2.71, 7.17], [3.01, 0.13, 7.04], [4.41, 7.66, 7.08], [4.64, 4.47, 6.88], [2.86, 1.93, 6.96], [4.55, 9.41, 6.67], [2.78, 6.93, 6.95], [0.03, 10.06, 8.27], [1.87, 7.6, 8.41], [5.57, 5.1, 8.36], [1.83, 2.55, 8.41], [2.0, 9.51, 8.41], [0.0, 7.06, 8.42], [1.73, 4.41, 8.29], [0.01, 2.03, 8.46], [2.77, 5.04, 9.94], [4.69, 2.62, 10.05], [2.84, 0.04, 10.01], [4.64, 7.6, 10.04], [4.78, 4.52, 10.01], [2.82, 2.01, 10.02], [4.58, 9.48, 9.94], [2.78, 7.12, 10.03], [0.0, 10.11, 11.6], [1.91, 7.68, 11.6], [0.04, 5.11, 11.6], [1.86, 2.54, 11.6], [2.0, 9.58, 11.6], [0.04, 7.07, 11.6], [1.76, 4.41, 11.6], [0.0, 2.08, 11.6], [2.8, 5.05, 13.2], [4.7, 2.63, 13.2], [2.83, 0.05, 13.2], [4.66, 7.6, 13.2], [4.79, 4.53, 13.2], [2.84, 2.01, 13.2], [4.55, 9.47, 13.2], [2.8, 7.13, 13.2], [0.0, 10.11, 14.8], [1.91, 7.68, 14.8], [0.04, 5.11, 14.8], [1.86, 2.54, 14.8], [2.0, 9.58, 14.8], [0.04, 7.07, 14.8], [1.76, 4.41, 14.8], [0.0, 2.08, 14.8], [2.8, 5.05, 16.4], [4.7, 2.63, 16.4], [2.83, 0.05, 16.4], [4.66, 7.6, 16.4], [4.79, 4.53, 16.4], [2.84, 2.01, 16.4], [4.55, 9.47, 16.4], [2.8, 7.13, 16.4], [0.0, 10.11, 18.0], [1.91, 7.68, 18.0], [0.04, 5.11, 18.0], [1.86, 2.54, 18.0], [2.0, 9.58, 18.0], [0.04, 7.07, 18.0], [1.76, 4.41, 18.0], [0.0, 2.08, 18.0], [2.81, 5.07, 19.59], [4.68, 2.62, 19.52], [2.82, 0.05, 19.56], [4.69, 7.63, 19.59], [4.78, 4.52, 19.56], [2.83, 2.0, 19.54], [4.6, 9.51, 19.66], [2.84, 7.15, 19.57], [0.04, 10.07, 21.33], [1.97, 7.65, 21.17], [0.06, 5.12, 21.11], [1.82, 2.55, 21.07], [2.05, 9.55, 21.23], [0.11, 7.06, 21.14], [1.77, 4.41, 21.2], [0.0, 2.04, 21.03], [2.82, 4.92, 22.85], [4.63, 2.61, 22.51], [2.69, 0.06, 22.63], [4.76, 7.43, 22.77], [4.77, 4.48, 22.62], [2.82, 1.96, 22.56], [4.64, 9.32, 22.97], [2.93, 6.99, 22.73], [5.53, 9.83, 24.73], [1.93, 7.51, 24.18], [0.18, 4.35, 24.24], [1.81, 2.12, 24.14], [2.01, 9.35, 24.31], [0.29, 6.61, 24.14], [2.07, 3.99, 24.53], [5.54, 2.39, 24.1], [2.72, 15.1, 6.59], [4.48, 12.82, 7.17], [3.01, 10.24, 7.04], [4.41, 17.77, 7.08], [4.64, 14.58, 6.88], [2.86, 12.04, 6.96], [4.55, 19.52, 6.67], [2.78, 17.04, 6.95], [0.03, 20.17, 8.27], [1.87, 17.71, 8.41], [5.57, 15.21, 8.36], [1.83, 12.66, 8.41], [2.01, 19.63, 8.41], [0.0, 17.17, 8.42], [1.73, 14.52, 8.29], [0.01, 12.14, 8.46], [2.77, 15.15, 9.94], [4.69, 12.73, 10.05], [2.84, 10.15, 10.01], [4.64, 17.71, 10.04], [4.78, 14.63, 10.01], [2.82, 12.12, 10.02], [4.58, 19.59, 9.94], [2.78, 17.23, 10.03], [0.0, 20.22, 11.6], [1.91, 17.79, 11.6], [0.04, 15.22, 11.6], [1.86, 12.66, 11.6], [2.0, 19.69, 11.6], [0.04, 17.18, 11.6], [1.76, 14.53, 11.6], [0.0, 12.19, 11.6], [2.8, 15.17, 13.2], [4.7, 12.74, 13.2], [2.83, 10.16, 13.2], [4.66, 17.71, 13.2], [4.79, 14.64, 13.2], [2.84, 12.12, 13.2], [4.55, 19.58, 13.2], [2.8, 17.25, 13.2], [0.0, 20.22, 14.8], [1.91, 17.79, 14.8], [0.04, 15.22, 14.8], [1.86, 12.66, 14.8], [2.0, 19.69, 14.8], [0.04, 17.18, 14.8], [1.76, 14.53, 14.8], [0.0, 12.19, 14.8], [2.8, 15.17, 16.4], [4.7, 12.74, 16.4], [2.83, 10.16, 16.4], [4.66, 17.71, 16.4], [4.79, 14.64, 16.4], [2.84, 12.12, 16.4], [4.55, 19.58, 16.4], [2.8, 17.25, 16.4], [0.0, 20.22, 18.0], [1.91, 17.79, 18.0], [0.04, 15.22, 18.0], [1.86, 12.66, 18.0], [2.0, 19.69, 18.0], [0.04, 17.18, 18.0], [1.76, 14.53, 18.0], [0.0, 12.19, 18.0], [2.79, 15.13, 19.63], [4.72, 12.72, 19.63], [2.85, 10.16, 19.62], [4.61, 17.71, 19.59], [4.8, 14.64, 19.64], [2.83, 12.14, 19.64], [4.54, 19.57, 19.61], [2.75, 17.21, 19.62], [5.52, 20.21, 21.26], [1.78, 17.79, 21.16], [0.02, 15.21, 21.27], [1.86, 12.66, 21.26], [1.9, 19.67, 21.08], [5.51, 17.2, 21.23], [1.78, 14.56, 21.32], [5.59, 12.18, 21.25], [2.84, 15.34, 22.88], [4.66, 12.69, 22.86], [2.9, 10.08, 22.84], [4.46, 17.88, 22.79], [4.78, 14.61, 22.92], [2.82, 12.05, 22.89], [4.41, 19.73, 22.91], [2.6, 17.44, 22.89], [4.9, 0.53, 24.69], [1.47, 18.2, 24.27], [0.12, 15.39, 24.39], [1.72, 12.68, 24.34], [1.56, 20.11, 24.16], [5.43, 17.24, 24.23], [1.78, 14.54, 24.36], [0.02, 11.94, 24.3], [3.87, 0.8, 43.81], [1.53, 0.21, 43.79], [1.24, 0.5, 41.94], [5.49, 1.65, 41.96], [0.39, 18.95, 41.89], [3.96, 0.67, 39.92], [1.5, 0.21, 39.93], [1.25, 0.51, 37.98], [5.51, 1.63, 37.98], [0.37, 18.97, 37.98], [3.97, 0.66, 36.02], [1.5, 0.21, 36.02], [1.25, 0.51, 34.06], [5.51, 1.63, 34.06], [0.37, 18.97, 34.06], [3.97, 0.66, 32.1], [1.5, 0.21, 32.1], [1.45, 0.4, 30.1], [0.16, 1.58, 29.99], [0.5, 18.91, 30.1], [4.32, 0.58, 28.27], [1.94, 20.18, 28.17], [1.84, 0.08, 26.18], [0.34, 0.98, 26.42], [1.15, 18.44, 26.1], [0.67, 3.69, 43.81], [3.93, 3.1, 43.79], [3.63, 3.39, 41.94], [2.29, 4.54, 41.96], [2.79, 1.62, 41.89], [0.76, 3.56, 39.92], [3.9, 3.1, 39.93], [3.65, 3.39, 37.98], [2.31, 4.52, 37.98], [2.76, 1.64, 37.98], [0.77, 3.55, 36.02], [3.9, 3.1, 36.02], [3.65, 3.39, 34.06], [2.31, 4.52, 34.06], [2.76, 1.64, 34.06], [0.77, 3.55, 32.1], [3.9, 3.1, 32.1], [3.59, 3.38, 30.0], [2.22, 4.49, 29.98], [2.92, 1.57, 30.17], [0.64, 3.59, 28.16], [3.83, 2.96, 28.13], [3.26, 3.7, 26.02], [2.26, 4.74, 26.95], [2.94, 1.69, 25.64], [5.46, 9.47, 43.81], [3.13, 8.88, 43.79], [2.83, 9.17, 41.94], [1.5, 10.32, 41.96], [1.99, 7.4, 41.89], [5.55, 9.34, 39.92], [3.1, 8.88, 39.93], [2.85, 9.17, 37.98], [1.51, 10.3, 37.98], [1.96, 7.42, 37.98], [5.56, 9.33, 36.02], [3.1, 8.88, 36.02], [2.85, 9.17, 34.06], [1.51, 10.3, 34.06], [1.96, 7.42, 34.06], [5.56, 9.33, 32.1], [3.1, 8.88, 32.1], [2.75, 9.2, 30.16], [1.4, 10.35, 30.18], [1.85, 7.46, 30.17], [5.42, 9.33, 28.31], [2.91, 9.04, 28.21], [2.62, 9.39, 26.18], [1.11, 10.29, 26.54], [1.93, 7.41, 26.04], [3.07, 6.58, 43.81], [0.73, 5.99, 43.79], [0.44, 6.28, 41.94], [4.69, 7.43, 41.96], [5.18, 4.51, 41.89], [3.16, 6.45, 39.92], [0.7, 5.99, 39.93], [0.45, 6.28, 37.98], [4.71, 7.41, 37.98], [5.16, 4.53, 37.98], [3.17, 6.44, 36.02], [0.71, 5.99, 36.02], [0.45, 6.28, 34.06], [4.71, 7.41, 34.06], [5.16, 4.53, 34.06], [3.17, 6.44, 32.1], [0.71, 5.99, 32.1], [0.33, 6.33, 30.09], [4.62, 7.5, 30.23], [5.08, 4.55, 30.09], [2.96, 6.57, 28.15], [0.43, 6.25, 28.14], [0.1, 6.64, 26.05], [4.63, 8.09, 26.09], [4.88, 4.77, 25.81], [4.67, 15.25, 43.81], [2.33, 14.66, 43.79], [2.03, 14.94, 41.94], [0.7, 16.1, 41.96], [1.19, 13.17, 41.89], [4.75, 15.11, 39.92], [2.3, 14.66, 39.93], [2.05, 14.95, 37.98], [0.71, 16.08, 37.98], [1.16, 13.2, 37.98], [4.77, 15.11, 36.02], [2.3, 14.66, 36.02], [2.05, 14.95, 34.06], [0.71, 16.08, 34.06], [1.16, 13.2, 34.06], [4.77, 15.11, 32.1], [2.3, 14.66, 32.1], [2.09, 14.91, 30.16], [0.74, 16.08, 30.18], [1.13, 13.21, 30.18], [4.9, 15.02, 28.24], [2.26, 14.64, 28.2], [2.23, 14.86, 26.22], [0.48, 15.67, 26.23], [1.45, 12.9, 26.21], [2.27, 12.36, 43.81], [5.53, 11.77, 43.79], [5.23, 12.06, 41.94], [3.89, 13.21, 41.96], [4.38, 10.29, 41.89], [2.36, 12.22, 39.92], [5.5, 11.77, 39.93], [5.25, 12.06, 37.98], [3.91, 13.19, 37.98], [4.36, 10.31, 37.98], [2.37, 12.22, 36.02], [5.5, 11.77, 36.02], [5.25, 12.06, 34.06], [3.91, 13.19, 34.06], [4.36, 10.31, 34.06], [2.37, 12.22, 32.1], [5.5, 11.77, 32.1], [5.18, 12.1, 30.18], [3.88, 13.3, 30.24], [4.23, 10.41, 30.19], [2.28, 12.13, 28.23], [5.38, 11.95, 28.22], [5.15, 12.26, 26.23], [4.03, 13.62, 26.16], [3.98, 10.69, 26.08], [1.47, 18.13, 43.81], [4.73, 17.55, 43.79], [4.43, 17.83, 41.94], [3.09, 18.99, 41.96], [3.58, 16.06, 41.89], [1.56, 18.0, 39.92], [4.7, 17.55, 39.93], [4.45, 17.84, 37.98], [3.11, 18.97, 37.98], [3.56, 16.09, 37.98], [1.57, 18.0, 36.02], [4.7, 17.55, 36.02], [4.45, 17.84, 34.06], [3.11, 18.97, 34.06], [3.56, 16.09, 34.06], [1.57, 18.0, 32.1], [4.7, 17.55, 32.1], [4.55, 17.78, 30.15], [3.27, 18.97, 30.2], [3.57, 16.12, 30.12], [1.8, 17.75, 28.28], [4.92, 17.51, 28.11], [4.76, 17.63, 26.14], [3.86, 19.2, 25.95], [3.36, 16.35, 26.1]], "relaxed_positions_A": [[2.72, 4.99, 6.59], [4.48, 2.71, 7.17], [3.01, 0.13, 7.04], [4.41, 7.66, 7.08], [4.64, 4.47, 6.88], [2.86, 1.93, 6.96], [4.55, 9.41, 6.67], [2.78, 6.93, 6.95], [0.03, 10.06, 8.27], [1.87, 7.6, 8.41], [5.57, 5.1, 8.36], [1.83, 2.55, 8.41], [2.0, 9.51, 8.41], [0.0, 7.06, 8.42], [1.73, 4.41, 8.29], [0.01, 2.03, 8.46], [2.77, 5.04, 9.94], [4.69, 2.62, 10.05], [2.84, 0.04, 10.01], [4.64, 7.6, 10.04], [4.78, 4.52, 10.01], [2.82, 2.01, 10.02], [4.58, 9.48, 9.94], [2.78, 7.12, 10.03], [0.0, 10.11, 11.6], [1.91, 7.68, 11.6], [0.04, 5.11, 11.6], [1.86, 2.54, 11.6], [2.0, 9.58, 11.6], [0.04, 7.07, 11.6], [1.76, 4.41, 11.6], [0.0, 2.08, 11.6], [2.8, 5.05, 13.2], [4.7, 2.63, 13.2], [2.83, 0.05, 13.2], [4.66, 7.6, 13.2], [4.79, 4.53, 13.2], [2.84, 2.01, 13.2], [4.55, 9.47, 13.2], [2.8, 7.13, 13.2], [0.0, 10.11, 14.8], [1.91, 7.68, 14.8], [0.04, 5.11, 14.8], [1.86, 2.54, 14.8], [2.0, 9.58, 14.8], [0.04, 7.07, 14.8], [1.76, 4.41, 14.8], [0.0, 2.08, 14.8], [2.8, 5.05, 16.4], [4.7, 2.63, 16.4], [2.83, 0.05, 16.4], [4.66, 7.6, 16.4], [4.79, 4.53, 16.4], [2.84, 2.01, 16.4], [4.55, 9.47, 16.4], [2.8, 7.13, 16.4], [0.0, 10.11, 18.0], [1.91, 7.68, 18.0], [0.04, 5.11, 18.0], [1.86, 2.54, 18.0], [2.0, 9.58, 18.0], [0.04, 7.07, 18.0], [1.76, 4.41, 18.0], [0.0, 2.08, 18.0], [2.81, 5.06, 19.61], [4.68, 2.62, 19.53], [2.82, 0.06, 19.57], [4.69, 7.63, 19.59], [4.78, 4.52, 19.56], [2.83, 2.01, 19.54], [4.6, 9.51, 19.67], [2.84, 7.13, 19.57], [0.04, 10.06, 21.35], [1.98, 7.64, 21.18], [0.05, 5.12, 21.13], [1.82, 2.54, 21.08], [2.05, 9.55, 21.23], [0.11, 7.06, 21.14], [1.76, 4.41, 21.21], [-0.0, 2.03, 21.04], [2.8, 4.91, 22.88], [4.62, 2.6, 22.53], [2.68, 0.06, 22.63], [4.76, 7.42, 22.79], [4.76, 4.48, 22.63], [2.82, 1.95, 22.57], [4.64, 9.31, 22.98], [2.92, 6.98, 22.73], [5.54, 9.83, 24.74], [1.93, 7.5, 24.19], [0.16, 4.34, 24.25], [1.79, 2.09, 24.16], [2.01, 9.33, 24.31], [0.3, 6.59, 24.15], [2.06, 3.97, 24.55], [5.52, 2.39, 24.11], [2.72, 15.1, 6.59], [4.48, 12.82, 7.17], [3.01, 10.24, 7.04], [4.41, 17.77, 7.08], [4.64, 14.58, 6.88], [2.86, 12.04, 6.96], [4.55, 19.52, 6.67], [2.78, 17.04, 6.95], [0.03, 20.17, 8.27], [1.87, 17.71, 8.41], [5.57, 15.21, 8.36], [1.83, 12.66, 8.41], [2.01, 19.63, 8.41], [0.0, 17.17, 8.42], [1.73, 14.52, 8.29], [0.01, 12.14, 8.46], [2.77, 15.15, 9.94], [4.69, 12.73, 10.05], [2.84, 10.15, 10.01], [4.64, 17.71, 10.04], [4.78, 14.63, 10.01], [2.82, 12.12, 10.02], [4.58, 19.59, 9.94], [2.78, 17.23, 10.03], [0.0, 20.22, 11.6], [1.91, 17.79, 11.6], [0.04, 15.22, 11.6], [1.86, 12.66, 11.6], [2.0, 19.69, 11.6], [0.04, 17.18, 11.6], [1.76, 14.53, 11.6], [0.0, 12.19, 11.6], [2.8, 15.17, 13.2], [4.7, 12.74, 13.2], [2.83, 10.16, 13.2], [4.66, 17.71, 13.2], [4.79, 14.64, 13.2], [2.84, 12.12, 13.2], [4.55, 19.58, 13.2], [2.8, 17.25, 13.2], [0.0, 20.22, 14.8], [1.91, 17.79, 14.8], [0.04, 15.22, 14.8], [1.86, 12.66, 14.8], [2.0, 19.69, 14.8], [0.04, 17.18, 14.8], [1.76, 14.53, 14.8], [0.0, 12.19, 14.8], [2.8, 15.17, 16.4], [4.7, 12.74, 16.4], [2.83, 10.16, 16.4], [4.66, 17.71, 16.4], [4.79, 14.64, 16.4], [2.84, 12.12, 16.4], [4.55, 19.58, 16.4], [2.8, 17.25, 16.4], [0.0, 20.22, 18.0], [1.91, 17.79, 18.0], [0.04, 15.22, 18.0], [1.86, 12.66, 18.0], [2.0, 19.69, 18.0], [0.04, 17.18, 18.0], [1.76, 14.53, 18.0], [0.0, 12.19, 18.0], [2.79, 15.12, 19.64], [4.72, 12.72, 19.64], [2.85, 10.17, 19.62], [4.61, 17.71, 19.6], [4.81, 14.64, 19.65], [2.83, 12.14, 19.64], [4.54, 19.58, 19.61], [2.75, 17.2, 19.62], [5.52, 20.2, 21.27], [1.78, 17.79, 21.17], [0.02, 15.22, 21.28], [1.86, 12.66, 21.28], [1.9, 19.67, 21.07], [5.5, 17.2, 21.24], [1.78, 14.56, 21.33], [5.59, 12.17, 21.25], [2.83, 15.33, 22.91], [4.67, 12.69, 22.87], [2.9, 10.08, 22.85], [4.45, 17.88, 22.81], [4.78, 14.6, 22.93], [2.83, 12.04, 22.9], [4.4, 19.72, 22.92], [2.59, 17.43, 22.89], [4.87, 0.53, 24.71], [1.45, 18.2, 24.28], [0.1, 15.39, 24.41], [1.72, 12.67, 24.36], [1.54, 20.11, 24.16], [5.43, 17.23, 24.24], [1.76, 14.54, 24.36], [0.03, 11.93, 24.3], [3.87, 0.8, 43.81], [1.53, 0.21, 43.8], [1.24, 0.5, 41.95], [5.49, 1.65, 41.97], [0.39, 18.95, 41.9], [3.96, 0.67, 39.92], [1.5, 0.21, 39.94], [1.25, 0.5, 37.99], [5.51, 1.63, 37.99], [0.37, 18.97, 37.99], [3.97, 0.66, 36.03], [1.51, 0.21, 36.03], [1.25, 0.5, 34.07], [5.51, 1.63, 34.07], [0.37, 18.97, 34.07], [3.97, 0.66, 32.11], [1.51, 0.21, 32.11], [1.45, 0.4, 30.12], [0.15, 1.6, 30.01], [0.48, 18.92, 30.11], [4.31, 0.57, 28.29], [1.92, 20.19, 28.18], [1.82, 0.07, 26.22], [0.31, 0.97, 26.43], [1.13, 18.45, 26.11], [0.67, 3.69, 43.81], [3.93, 3.1, 43.8], [3.63, 3.39, 41.95], [2.3, 4.54, 41.97], [2.79, 1.62, 41.9], [0.76, 3.56, 39.92], [3.9, 3.1, 39.94], [3.65, 3.39, 37.99], [2.31, 4.52, 37.99], [2.76, 1.64, 37.99], [0.77, 3.55, 36.03], [3.9, 3.1, 36.03], [3.65, 3.39, 34.07], [2.31, 4.52, 34.07], [2.76, 1.64, 34.07], [0.77, 3.55, 32.11], [3.9, 3.1, 32.11], [3.59, 3.38, 30.02], [2.22, 4.5, 29.97], [2.91, 1.57, 30.18], [0.64, 3.54, 28.18], [3.82, 2.96, 28.14], [3.25, 3.68, 26.04], [2.25, 4.73, 26.96], [2.92, 1.67, 25.65], [5.47, 9.47, 43.81], [3.13, 8.88, 43.8], [2.83, 9.16, 41.95], [1.5, 10.32, 41.97], [1.99, 7.39, 41.9], [5.55, 9.33, 39.92], [3.1, 8.88, 39.94], [2.85, 9.17, 37.99], [1.51, 10.3, 37.99], [1.96, 7.42, 37.99], [5.57, 9.33, 36.03], [3.1, 8.88, 36.03], [2.85, 9.17, 34.07], [1.51, 10.3, 34.07], [1.96, 7.42, 34.07], [5.57, 9.33, 32.11], [3.1, 8.88, 32.11], [2.76, 9.2, 30.16], [1.41, 10.35, 30.18], [1.86, 7.46, 30.16], [5.43, 9.3, 28.33], [2.92, 9.03, 28.21], [2.63, 9.38, 26.18], [1.12, 10.29, 26.55], [1.93, 7.42, 26.05], [3.07, 6.58, 43.81], [0.73, 5.99, 43.8], [0.44, 6.28, 41.95], [4.69, 7.43, 41.97], [5.18, 4.51, 41.9], [3.16, 6.44, 39.92], [0.7, 5.99, 39.94], [0.45, 6.28, 37.99], [4.71, 7.41, 37.99], [5.16, 4.53, 37.99], [3.17, 6.44, 36.03], [0.71, 5.99, 36.03], [0.45, 6.28, 34.07], [4.71, 7.41, 34.07], [5.16, 4.53, 34.07], [3.17, 6.44, 32.11], [0.71, 5.99, 32.11], [0.34, 6.33, 30.1], [4.63, 7.5, 30.23], [5.08, 4.56, 30.08], [2.98, 6.55, 28.16], [0.42, 6.28, 28.13], [0.1, 6.64, 26.07], [4.65, 8.08, 26.08], [4.86, 4.76, 25.82], [4.67, 15.24, 43.81], [2.33, 14.65, 43.8], [2.04, 14.94, 41.95], [0.7, 16.09, 41.97], [1.19, 13.17, 41.9], [4.76, 15.11, 39.92], [2.3, 14.65, 39.94], [2.05, 14.95, 37.99], [0.71, 16.08, 37.99], [1.17, 13.19, 37.99], [4.77, 15.11, 36.03], [2.3, 14.65, 36.03], [2.05, 14.95, 34.07], [0.71, 16.08, 34.07], [1.17, 13.19, 34.07], [4.77, 15.11, 32.11], [2.3, 14.65, 32.11], [2.08, 14.9, 30.17], [0.74, 16.08, 30.18], [1.13, 13.21, 30.18], [4.87, 14.99, 28.27], [2.27, 14.65, 28.21], [2.2, 14.87, 26.24], [0.48, 15.68, 26.25], [1.45, 12.91, 26.22], [2.27, 12.35, 43.81], [5.53, 11.77, 43.8], [5.23, 12.05, 41.95], [3.89, 13.21, 41.97], [4.38, 10.28, 41.9], [2.36, 12.22, 39.92], [5.5, 11.76, 39.94], [5.25, 12.06, 37.99], [3.91, 13.19, 37.99], [4.36, 10.31, 37.99], [2.37, 12.22, 36.03], [5.5, 11.77, 36.03], [5.25, 12.06, 34.07], [3.91, 13.19, 34.07], [4.36, 10.31, 34.07], [2.37, 12.22, 32.11], [5.5, 11.77, 32.11], [5.18, 12.1, 30.18], [3.88, 13.3, 30.24], [4.24, 10.4, 30.19], [2.29, 12.11, 28.24], [5.38, 11.96, 28.21], [5.15, 12.26, 26.23], [4.03, 13.63, 26.15], [3.98, 10.69, 26.07], [1.47, 18.13, 43.81], [4.73, 17.54, 43.8], [4.43, 17.83, 41.95], [3.09, 18.98, 41.97], [3.59, 16.06, 41.9], [1.56, 18.0, 39.92], [4.7, 17.54, 39.94], [4.45, 17.84, 37.99], [3.11, 18.96, 37.99], [3.56, 16.08, 37.99], [1.57, 17.99, 36.03], [4.7, 17.54, 36.03], [4.45, 17.84, 34.07], [3.11, 18.96, 34.07], [3.56, 16.08, 34.07], [1.57, 17.99, 32.11], [4.7, 17.54, 32.11], [4.55, 17.79, 30.16], [3.25, 18.97, 30.21], [3.56, 16.12, 30.13], [1.78, 17.74, 28.3], [4.9, 17.52, 28.13], [4.75, 17.62, 26.16], [3.87, 19.19, 25.97], [3.35, 16.34, 26.09]], "largest_force_eV_per_A": 0.017}, "notes_on_the_results": {"warnings": ["In the slab of PbTiO₃, the elements' potentials have shifted from the bulk's by amounts that differ by 0.38 eV, and their mean places its edges."]}, "run_times": ["structure search with the learned potential PET-MAD and D3 (367 atoms): 2,185 s on 16 vCPUs (AMD EPYC).", "r²SCAN+rVV10 potentials and edges of a bulk crystal in our DFT code, 2 runs (5 to 8 atoms): 4 s each on 16 vCPUs (AMD EPYC).", "HSE06 band edges of a bulk crystal in our DFT code, 2 runs (5 to 8 atoms): 8 to 10 s each on 16 vCPUs (AMD EPYC).", "r²SCAN+rVV10 relaxation of a slab in our DFT code, 2 runs (367 atoms): 1,361 to 1,618 s each on 60 vCPUs (AMD EPYC, Intel Xeon).", "r²SCAN+rVV10 single point of a slab in our DFT code, 2 runs (367 atoms): 298 to 300 s each on 60 vCPUs (Intel Xeon).", "r²SCAN+rVV10 relaxation of a slab in our DFT code, 3 runs (175 to 192 atoms): 205 to 544 s each on 16 vCPUs (AMD EPYC, Intel Xeon).", "r²SCAN+rVV10 single point of a slab in our DFT code, 3 runs (175 to 192 atoms): 101 to 230 s each on 16 vCPUs (Intel Xeon)."]}